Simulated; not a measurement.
{"reaction": "NbF5 + SiHCl → Nb(SiHClF)F4", "what": "Insertion in the gas: SiHCl inserts into the Nb–F bond.", "about": "One reaction of two uncharged molecules in the gas. The first is a precursor for atomic layer or chemical vapour deposition, a fragment of one or the product of its earlier exchanges, and the other a co-reactant, etchant, by-product or radical that it may meet. Such reactions run where doses overlap, and are only analogues of those on a surface. The reaction was listed by rule, so the same pair may react faster in another way, and its molecules may never have been made. Each is taken as a monomer, though some, such as BH3 and many of Al's, dimerise. Formulas show which atoms are joined, and no multiple bonds.", "method": {"program": "PySCF 2.15.1, in Gaussian basis sets with density fitting. Elements beyond Kr have scalar-relativistic core potentials, and lighter ones no relativity.", "search": "The learned potential OrbMol-v2 searched each molecule's shapes, conformers and spins. It sought the path from random guesses with the bonds half made, and by drawing the free molecules together, and followed each saddle down on both sides. Isomers of one complex are taken to interconvert freely.", "structures": "The lowest few forms of each molecule and the lowest path's saddles were relaxed in ωB97X-D3(BJ), in def2-TZVP with def2-SVP on C and H. So were that path's intermediates, and the reactants' complex and the deepest one where the potential binds them by over 34 kJ/mol, in one whole spin. That functional also gave the harmonic vibrations (by finite differences), the dipoles, the Mayer bond orders and the Hirshfeld charges, whose free atoms are spherical, spin-restricted Hartree–Fock ones.", "energies": "Single points on those structures in def2-TZVPD, with no counterpoise correction. ωB97M-V is the main method, and each molecule has the spin that is lowest in it. Open shells are unrestricted, and so is a singlet saddle, pair's complex or molecule with a partly filled d shell, where ωB97X-D3(BJ) finds that lower. Those states were tested for stability only in that functional, from which the others start. The d⁰ molecules of Cr, Ru and Os were tested too, unless a doubt says otherwise, but are taken as open shells only where all four functionals prefer that by 8 kJ/mol or more, since exact exchange favours it. Other singlet molecules are restricted and untested. r²SCAN has no exact exchange, and usually puts barriers too low. Spin–orbit coupling is left out, but for the levels of free O, OH and halogen atoms, which are from separate first-order PBE0 runs in our DFT code.", "CCSD(T)": "On restricted Hartree–Fock orbitals with a frozen core, in def2-TZVPP, plus MP2's change on going to def2-QZVPP. It isn't extrapolated to a complete basis. Transition metals' outer s and p shells, and the d shells of Ga to Br and In to I, are correlated in these valence bases with no counterpoise correction, which overbinds their saddles and complexes (by up to 26 kJ/mol, or 39%, in a few tests in MP2).", "thermal_terms": "Ideal gases at 1 bar, of rigid rotors with unscaled harmonic vibrations, each in one conformer. The entropy of modes under about 100 cm⁻¹ is damped by Grimme's formula. All the methods share these terms.", "rates": "Transition-state theory from the free reactants over each saddle, with Eckart's tunnelling. That is in series with their meeting, as hard spheres 5 Å across, and with the products' parting, by detailed balance with such a meeting (or for a single product, with its falling apart at kT/h). They're forward rates, in the limit of high pressure, with any complex in a steady state. An error of 10 kJ/mol changes one eightfold at 300 °C. The shared entropies' error can be tenfold too, and isn't in the spread."}, "known_errors": ["Against measurements on small molecules, ωB97M-V missed three of our five marks. Its reaction enthalpies are off by 7 kJ/mol on average (8%) in 27 cases with no transition metal, which passed, and by 20 (24%) in 14 with one, which missed. Its 16 rates of abstraction are off threefold on average, which passed. Its 12 other rates are off twentyfold, and their changes between like cases by 106%, which missed. The worst are its only two of transition metals: Ti(NMe2)4 with NH3 is ten million times too slow, for no known reason, and Fe(CO)4 with H2, which changes spin, 20,000 times too fast. Its 20 activation energies are off by 7 kJ/mol (42%), which missed. In that order CCSD(T), which lacks that Ti case, is off by 6%, 16%, elevenfold, eightfold and 21%. Four more cases have no calculated rate. Nearly all the rates are of silanes and germanes, and none is of Mo, W, Ru, Rh or Ir, nor of an exchange between centres, a silylation, an addition to an oxo or a transfer of O.", "In 47 random cases with a rate, most of them small, a separate search from other random starts gave one over ten times higher in 1 (2%), by 300,000 times, and over ten times lower in 2.", "DFT refines only the potential's lowest saddle for a stage, unless that fails. "], "molecules": {"NbF5": {"spin": "singlet", "reacting_bonds": ["Nb–F 1.87 Å, order 0.93"], "charges_e": ["Nb +1.16"], "dipole_D": 0.01, "symmetry_number": 6}, "SiHCl": {"spin": "singlet", "dipole_D": 1.05, "symmetry_number": 1}, "Nb(SiHClF)F4": {"spin": "singlet", "reacting_bonds": ["Nb–Si 2.59 Å, order 0.94", "Si–F 1.59 Å, order 1.14"], "charges_e": ["Nb +0.95", "Si +0.28"], "dipole_D": 1.13, "symmetry_number": 1}}, "the_parted_bond_in_the_product": "Nb–F 3.58 Å, order 0.00", "reaction_enthalpy_at_298_K_kJ_mol": {"ωB97M-V": -155.9, "PW6B95-D3(BJ)": -166.3, "PBE0-D3(BJ)": -172.9, "r²SCAN-D4": -171.3, "CCSD(T)": -161.2, "range": "17.0 kJ/mol, 10% of their mean size", "signs": "agree"}, "of_which_zero_point_kJ_mol": 10.7, "reaction_entropy_at_298_K_J_mol_K": -149.6, "ωB97M-V_reaction_free_energy_at_1_bar_kJ_mol": {"100 °C": -99.4, "200 °C": -83.5, "300 °C": -67.6, "400 °C": -51.8}, "paths": [{"whole_spin": "singlet", "tries": 64, "path": "The lowest found. A lower one may exist.", "stages": [{"no_barrier": "On the potential the free reactants can fall together into the product with no barrier. ωB97X-D3(BJ) single points at 19 places on that approach, from +0 to -202 kJ/mol over those molecules in their lowest spins, show none over 4 kJ/mol, though one between two of them wouldn't show, and that functional and basis tend to bind more than ωB97M-V does."}], "lowest_complexes_found": [{"what": "an intermediate with both the old and the new bonds, off the path that was found", "enthalpy_over_the_free_reactants_at_298_K_kJ_mol": {"ωB97M-V": -82.9, "PW6B95-D3(BJ)": -90.3, "PBE0-D3(BJ)": -86.2, "r²SCAN-D4": -92.7, "range": "9.8 kJ/mol, 11% of their mean size", "signs": "agree"}, "entropy_at_298_K_J_mol_K": -159.4, "parting": ["Nb–F 2.17 Å, order 0.31"], "forming": ["Nb–Si 3.05 Å, order 0.25", "Si–F 1.77 Å, order 0.67"], "other_bonds_between_the_two": ["Nb–H 1.89 Å, order 0.55"], "charge_on_the_first_reactants_atoms_e": 0.0}]}], "rates": {"no_saddle": "The methods enter only by the reaction's free energy, so their agreement says nothing of the rate's error.", "°C": [100, 200, 300, 400], "log10_rate_constant_cm3_per_molecule_and_s": {"hard spheres": [-9.5, -9.4, -9.4, -9.4]}, "ωB97M-V_log10_chance_per_collision": [0.0, 0.0, 0.0, 0.0], "ωB97M-V_limited_at_300_°C_by": "the reactants' meeting, so this is only a ceiling, and the need to line up can make the real rate far lower"}, "doubts": ["A single product has to lose its energy in collisions, so at a reactor's low pressure the rate can be far lower, or the product may fall apart in another way."], "run_times": ["search over shapes, conformers and spins, with the learned potential OrbMol-v2, 3 runs (3 to 9 atoms): 14 to 33 s each on 4 vCPUs (AMD EPYC, Intel Xeon).", "ωB97X-D3(BJ) relaxations and vibrations, and single points in four functionals, in PySCF, 2 runs (6 to 9 atoms): 133 to 623 s each on 8 vCPUs (AMD EPYC).", "ωB97X-D3(BJ) relaxations and vibrations, and single points in four functionals, in PySCF (3 atoms): 33 s on 4 vCPUs (AMD EPYC).", "search for a reaction's path, with the learned potential OrbMol-v2 (9 atoms): 201 s on 16 vCPUs (AMD EPYC).", "ωB97X-D3(BJ) single points along a path, in PySCF (9 atoms): 257 s on 8 vCPUs (Intel Xeon).", "ωB97X-D3(BJ) relaxation of a complex, its vibrations, and single points in four functionals, in PySCF (9 atoms): 674 s on 8 vCPUs (AMD EPYC).", "CCSD(T) in a triple-zeta basis, and MP2 in that and a quadruple-zeta one, in PySCF (6 atoms): 463 s on 8 vCPUs (AMD EPYC).", "CCSD(T) in a triple-zeta basis, and MP2 in that and a quadruple-zeta one, in PySCF (3 atoms): 40 s on 4 vCPUs (AMD EPYC).", "CCSD(T) in a triple-zeta basis, and MP2 in that and a quadruple-zeta one, in PySCF (9 atoms): 2,568 s on 16 vCPUs (AMD EPYC)."]}